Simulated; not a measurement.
{"series": "Diffusion of the Ti interstitial along interfaces of TiSi2 (C54)", "what_changes": "the liner or cap", "about": "These values are gathered from the members' own records, and the series may have further members that aren't given here. A pair of members is compared in the methods that have both. The methods disagree on it if two put it in opposite orders, each by more than any stated margin, and it's otherwise too close to tell if one is within that margin. Signs are counted likewise. A percentage is null where the mean size is within the margin. Agreement between methods doesn't show that they're right.", "quantities": [{"quantity": "migration barrier in the easiest direction, in eV", "methods_and_checks": [{"for": ["coherent interface of C54 TiSi2(001) with O-terminated α-quartz SiO2(0001)", "coincidence interface of C54 TiSi2(001) with N-terminated wurtzite AlN(000-1)", "coincidence interface of C54 TiSi2(001) with Ru(0001)", "coincidence interface of C54 TiSi2(001) with Si-terminated 3C-SiC(111)", "coincidence interface of C54 TiSi2(001) with Ta-terminated WC-type TaN(0001)", "coincidence interface of C54 TiSi2(001) with bcc Ta(110)"], "about": "r²SCAN forms and saddles in the DFT code, from a learned potential's search, with the other methods as single points on those structures, scaled to their own lattices. They're at 0 K, with one defect in a small periodic cell. Each migration barrier counts from the lowest state in its own cell, so an interface that binds the mover can have a higher one than the crystal and still carry more. A migration barrier leaves out the cost of forming the defect. Antisites weren't sought beside a guest, while one of the host's own defects stands for any small group that was found with that atom less or more. Guests weren't tried inside the liner or cap. This sort missed its lab check, of activation energies along wires' interfaces. Differences between liners or caps were off by 0.39 eV, or 128% of their measured size. Real liners and caps are often amorphous, and ours are crystals."}, {"for": ["coincidence interface of C54 TiSi2(001) with hcp Co(0001)"], "about": "Each migration barrier counts from the lowest state in its own cell, so an interface that binds the mover can have a higher one than the crystal and still carry more. A migration barrier leaves out the cost of forming the defect. Antisites weren't sought beside a guest, while one of the host's own defects stands for any small group that was found with that atom less or more. Guests weren't tried inside the liner or cap. This sort missed its lab check, of activation energies along wires' interfaces. Differences between liners or caps were off by 0.39 eV, or 128% of their measured size. Real liners and caps are often amorphous, and ours are crystals."}, {"for": ["coincidence interface of C54 TiSi2(001) with two sheets of graphene"], "about": "r²SCAN+rVV10 forms and saddles in the DFT code, from a learned potential's search, with the other methods as single points on those structures, scaled to their own lattices. They're at 0 K, with one defect in a small periodic cell. Each migration barrier counts from the lowest state in its own cell, so an interface that binds the mover can have a higher one than the crystal and still carry more. A migration barrier leaves out the cost of forming the defect. Antisites weren't sought beside a guest, while one of the host's own defects stands for any small group that was found with that atom less or more. Guests weren't tried inside the liner or cap. This sort missed its lab check, of activation energies along wires' interfaces. Differences between liners or caps were off by 0.39 eV, or 128% of their measured size. Real liners and caps are often amorphous, and ours are crystals."}], "members": [{"member": "coherent interface of C54 TiSi2(001) with O-terminated α-quartz SiO2(0001)", "note": "For the Ti interstitial, at the interface: the host can rebuild around it into a structure that is 0.07 eV lower in r²SCAN, at the relaxations' settings. That was set aside, so its forms here are only metastable, and a route through rebuilt ones might have a lower top. For the Ti interstitial, at the interface: its route along [110] passes a form with an atom on another element's site, and such routes weren't sought systematically. For the Ti interstitial, at the interface: the final single point at its highest point along [110] is magnetic, which lowers it by 0.05 eV in r²SCAN, and it wasn't relaxed in that state. For the Ti interstitial, at the interface: its highest hop along [110] moves 4 atoms at once, by 8.2 Å in all, in a cell only 8.2 Å wide, so its barrier may depend on that width.", "r²SCAN": 1.45, "PBEsol": 1.63, "RPBE": 1.36}, {"member": "coincidence interface of C54 TiSi2(001) with N-terminated wurtzite AlN(000-1)", "note": "At the interface its lowest form is Ti on Si and what that has displaced, which in r²SCAN is 0.41 eV under the lowest listed one with no antisite. For the Ti interstitial, at the interface: its lowest form has an atom on another element's site, and might come apart. Unlike atoms of the wire have changed places beside the clean interface, so some may lie on the other element's sites. Sites here are named by their atoms in the clean cell. So a guest or vacancy in such an atom's place is really on the other sublattice, and its binding includes that antisite's removal, while the other element in its place restores the crystal's order.", "r²SCAN": 1.62, "PBEsol": 1.24, "RPBE": 1.39}, {"member": "coincidence interface of C54 TiSi2(001) with Ru(0001)", "note": "At the interface its lowest form is Ti on Si and what that has displaced, which in r²SCAN is 0.15 eV under the lowest listed one with no antisite. For the Ti interstitial, at the interface: the host can rebuild around it into a structure that is 0.59 eV lower in r²SCAN, at the relaxations' settings. That was set aside, so its forms here are only metastable, and a route through rebuilt ones might have a lower top. For the Ti interstitial, at the interface: its lowest form has an atom on another element's site, and might come apart. For the Ti interstitial, at the interface: its route along [110] passes a form with an atom on another element's site, and such routes weren't sought systematically.", "r²SCAN": 1.92, "PBEsol": 1.84, "RPBE": 1.76}, {"member": "coincidence interface of C54 TiSi2(001) with Si-terminated 3C-SiC(111)", "note": "This cell has three times the area of our usual one for this interface, in which a defect can join its own image, so other movers' values in that one aren't strictly comparable. The clean interface already has Ti on a site of the crystal's Si (0.8 Å from the plane) and Si on a site of the crystal's Ti (1.4 Å from the plane). Sites here are named by their atoms in the clean cell. So a guest or vacancy in such an atom's place is really on the other sublattice, and its binding includes that antisite's removal, while the other element in its place restores the crystal's order.", "r²SCAN": 2.44, "PBEsol": 2.48, "RPBE": 2.27}, {"member": "coincidence interface of C54 TiSi2(001) with Ta-terminated WC-type TaN(0001)", "note": "For the Ti interstitial, at the interface: its route along [110] passes a form with an atom on another element's site, and such routes weren't sought systematically. For the Ti interstitial, at the interface: in r²SCAN, the cell without the defect is magnetic, which may be an artefact. For the Ti interstitial, at the interface: its highest hop along [110] moves 10 atoms at once, by 12.8 Å in all, in a cell only 12.6 Å wide, so its barrier may depend on that width.", "r²SCAN": 2.28, "PBEsol": 2.01, "RPBE": 1.98}, {"member": "coincidence interface of C54 TiSi2(001) with bcc Ta(110)", "r²SCAN": 2.69, "PBEsol": 2.36, "RPBE": 2.39}, {"member": "coincidence interface of C54 TiSi2(001) with hcp Co(0001)"}, {"member": "coincidence interface of C54 TiSi2(001) with two sheets of graphene", "note": "At the interface its lowest form is Si on Ti, Ti on Si and what that has displaced, which in r²SCAN+rVV10 is 0.00 eV under the lowest listed one with no antisite. For the Ti interstitial, at the interface: its lowest form has an atom on another element's site, and might come apart. For the Ti interstitial, at the interface: in RPBE+D4, the program warns that its dispersion energy at its highest point along the normal to [110] may not compare with other structures'. The clean interface already has Si on a site of the crystal's Ti (2.0 Å from the plane). Sites here are named by their atoms in the clean cell. So a guest or vacancy in such an atom's place is really on the other sublattice, and its binding includes that antisite's removal, while the other element in its place restores the crystal's order.", "r²SCAN+rVV10": 2.49, "rev-vdW-DF2": 2.37, "RPBE+D4": 2.55}]}, {"quantity": "segregation energy of the lowest state, in eV (negative where it's bound)", "methods_and_checks": [{"for": ["coherent interface of C54 TiSi2(001) with O-terminated α-quartz SiO2(0001)", "coincidence interface of C54 TiSi2(001) with N-terminated wurtzite AlN(000-1)", "coincidence interface of C54 TiSi2(001) with Ru(0001)", "coincidence interface of C54 TiSi2(001) with Si-terminated 3C-SiC(111)", "coincidence interface of C54 TiSi2(001) with Ta-terminated WC-type TaN(0001)", "coincidence interface of C54 TiSi2(001) with bcc Ta(110)"], "about": "r²SCAN forms and saddles in the DFT code, from a learned potential's search, with the other methods as single points on those structures, scaled to their own lattices. They're at 0 K, with one defect in a small periodic cell. Each migration barrier counts from the lowest state in its own cell, so an interface that binds the mover can have a higher one than the crystal and still carry more. A migration barrier leaves out the cost of forming the defect. Antisites weren't sought beside a guest, while one of the host's own defects stands for any small group that was found with that atom less or more. Guests weren't tried inside the liner or cap. This sort missed its lab check, of activation energies along wires' interfaces. Differences between liners or caps were off by 0.39 eV, or 128% of their measured size. Real liners and caps are often amorphous, and ours are crystals. The perfect crystal's energy, from which a segregation energy counts, is corrected to a cell of 384 sites, by r²SCAN's change there, in every method. "}, {"for": ["coincidence interface of C54 TiSi2(001) with hcp Co(0001)"], "about": "Each migration barrier counts from the lowest state in its own cell, so an interface that binds the mover can have a higher one than the crystal and still carry more. A migration barrier leaves out the cost of forming the defect. Antisites weren't sought beside a guest, while one of the host's own defects stands for any small group that was found with that atom less or more. Guests weren't tried inside the liner or cap. This sort missed its lab check, of activation energies along wires' interfaces. Differences between liners or caps were off by 0.39 eV, or 128% of their measured size. Real liners and caps are often amorphous, and ours are crystals. The perfect crystal's energy, from which a segregation energy counts, is corrected to a cell of 384 sites, by r²SCAN's change there, in every method. "}, {"for": ["coincidence interface of C54 TiSi2(001) with two sheets of graphene"], "about": "r²SCAN+rVV10 forms and saddles in the DFT code, from a learned potential's search, with the other methods as single points on those structures, scaled to their own lattices. They're at 0 K, with one defect in a small periodic cell. Each migration barrier counts from the lowest state in its own cell, so an interface that binds the mover can have a higher one than the crystal and still carry more. A migration barrier leaves out the cost of forming the defect. Antisites weren't sought beside a guest, while one of the host's own defects stands for any small group that was found with that atom less or more. Guests weren't tried inside the liner or cap. This sort missed its lab check, of activation energies along wires' interfaces. Differences between liners or caps were off by 0.39 eV, or 128% of their measured size. Real liners and caps are often amorphous, and ours are crystals. The perfect crystal's energy, from which a segregation energy counts, is corrected to a cell of 384 sites, by r²SCAN's change there, in every method. "}], "members": [{"member": "coherent interface of C54 TiSi2(001) with O-terminated α-quartz SiO2(0001)", "note": "For the Ti interstitial, at the interface: the host can rebuild around it into a structure that is 0.07 eV lower in r²SCAN, at the relaxations' settings. That was set aside, so its forms here are only metastable, and a route through rebuilt ones might have a lower top. For the Ti interstitial, at the interface: its route along [110] passes a form with an atom on another element's site, and such routes weren't sought systematically. For the Ti interstitial, at the interface: the final single point at its highest point along [110] is magnetic, which lowers it by 0.05 eV in r²SCAN, and it wasn't relaxed in that state. For the Ti interstitial, at the interface: its highest hop along [110] moves 4 atoms at once, by 8.2 Å in all, in a cell only 8.2 Å wide, so its barrier may depend on that width. For the Ti interstitial, in the perfect crystal: its route in any direction passes a form with an atom on another element's site, and such routes weren't sought systematically.", "r²SCAN": -2.86, "PBEsol": -3.17, "RPBE": -2.58}, {"member": "coincidence interface of C54 TiSi2(001) with N-terminated wurtzite AlN(000-1)", "note": "At the interface its lowest form is Ti on Si and what that has displaced, which in r²SCAN is 0.41 eV under the lowest listed one with no antisite. For the Ti interstitial, at the interface: its lowest form has an atom on another element's site, and might come apart. For the Ti interstitial, in the perfect crystal: its route in any direction passes a form with an atom on another element's site, and such routes weren't sought systematically. Unlike atoms of the wire have changed places beside the clean interface, so some may lie on the other element's sites. Sites here are named by their atoms in the clean cell. So a guest or vacancy in such an atom's place is really on the other sublattice, and its binding includes that antisite's removal, while the other element in its place restores the crystal's order.", "r²SCAN": -3.16, "PBEsol": -3.07, "RPBE": -2.97}, {"member": "coincidence interface of C54 TiSi2(001) with Ru(0001)", "note": "At the interface its lowest form is Ti on Si and what that has displaced, which in r²SCAN is 0.15 eV under the lowest listed one with no antisite. For the Ti interstitial, at the interface: the host can rebuild around it into a structure that is 0.59 eV lower in r²SCAN, at the relaxations' settings. That was set aside, so its forms here are only metastable, and a route through rebuilt ones might have a lower top. For the Ti interstitial, at the interface: its lowest form has an atom on another element's site, and might come apart. For the Ti interstitial, at the interface: its route along [110] passes a form with an atom on another element's site, and such routes weren't sought systematically. For the Ti interstitial, in the perfect crystal: its route in any direction passes a form with an atom on another element's site, and such routes weren't sought systematically.", "r²SCAN": -0.38, "PBEsol": -0.28, "RPBE": -0.33}, {"member": "coincidence interface of C54 TiSi2(001) with Si-terminated 3C-SiC(111)", "note": "For the Ti interstitial, in the perfect crystal: its route in any direction passes a form with an atom on another element's site, and such routes weren't sought systematically. This cell has three times the area of our usual one for this interface, in which a defect can join its own image, so other movers' values in that one aren't strictly comparable. The clean interface already has Ti on a site of the crystal's Si (0.8 Å from the plane) and Si on a site of the crystal's Ti (1.4 Å from the plane). Sites here are named by their atoms in the clean cell. So a guest or vacancy in such an atom's place is really on the other sublattice, and its binding includes that antisite's removal, while the other element in its place restores the crystal's order.", "r²SCAN": -1.96, "PBEsol": -2.13, "RPBE": -1.97}, {"member": "coincidence interface of C54 TiSi2(001) with Ta-terminated WC-type TaN(0001)", "note": "For the Ti interstitial, at the interface: its route along [110] passes a form with an atom on another element's site, and such routes weren't sought systematically. For the Ti interstitial, at the interface: in r²SCAN, the cell without the defect is magnetic, which may be an artefact. For the Ti interstitial, at the interface: its highest hop along [110] moves 10 atoms at once, by 12.8 Å in all, in a cell only 12.6 Å wide, so its barrier may depend on that width. For the Ti interstitial, in the perfect crystal: its route in any direction passes a form with an atom on another element's site, and such routes weren't sought systematically.", "r²SCAN": -3.19, "PBEsol": -2.81, "RPBE": -2.94}, {"member": "coincidence interface of C54 TiSi2(001) with bcc Ta(110)", "note": "For the Ti interstitial, in the perfect crystal: its route in any direction passes a form with an atom on another element's site, and such routes weren't sought systematically.", "r²SCAN": -2.94, "PBEsol": -2.85, "RPBE": -2.82}, {"member": "coincidence interface of C54 TiSi2(001) with hcp Co(0001)"}, {"member": "coincidence interface of C54 TiSi2(001) with two sheets of graphene", "note": "At the interface its lowest form is Si on Ti, Ti on Si and what that has displaced, which in r²SCAN+rVV10 is 0.00 eV under the lowest listed one with no antisite. For the Ti interstitial, at the interface: its lowest form has an atom on another element's site, and might come apart. For the Ti interstitial, at the interface: in RPBE+D4, the program warns that its dispersion energy at its highest point along the normal to [110] may not compare with other structures'. For the Ti interstitial, in the perfect crystal: its route in any direction passes a form with an atom on another element's site, and such routes weren't sought systematically. The clean interface already has Si on a site of the crystal's Ti (2.0 Å from the plane). Sites here are named by their atoms in the clean cell. So a guest or vacancy in such an atom's place is really on the other sublattice, and its binding includes that antisite's removal, while the other element in its place restores the crystal's order.", "r²SCAN+rVV10": -3.43, "rev-vdW-DF2": -3.26, "RPBE+D4": -3.65}]}, {"quantity": "migration barrier in the easiest direction less the perfect crystal's, in eV", "methods_and_checks": [{"for": ["coherent interface of C54 TiSi2(001) with O-terminated α-quartz SiO2(0001)", "coincidence interface of C54 TiSi2(001) with N-terminated wurtzite AlN(000-1)", "coincidence interface of C54 TiSi2(001) with Ru(0001)", "coincidence interface of C54 TiSi2(001) with Si-terminated 3C-SiC(111)", "coincidence interface of C54 TiSi2(001) with Ta-terminated WC-type TaN(0001)", "coincidence interface of C54 TiSi2(001) with bcc Ta(110)"], "about": "r²SCAN forms and saddles in the DFT code, from a learned potential's search, with the other methods as single points on those structures, scaled to their own lattices. They're at 0 K, with one defect in a small periodic cell. Each migration barrier counts from the lowest state in its own cell, so an interface that binds the mover can have a higher one than the crystal and still carry more. A migration barrier leaves out the cost of forming the defect. Antisites weren't sought beside a guest, while one of the host's own defects stands for any small group that was found with that atom less or more. Guests weren't tried inside the liner or cap. This sort missed its lab check, of activation energies along wires' interfaces. Differences between liners or caps were off by 0.39 eV, or 128% of their measured size. Real liners and caps are often amorphous, and ours are crystals."}, {"for": ["coincidence interface of C54 TiSi2(001) with hcp Co(0001)"], "about": "Each migration barrier counts from the lowest state in its own cell, so an interface that binds the mover can have a higher one than the crystal and still carry more. A migration barrier leaves out the cost of forming the defect. Antisites weren't sought beside a guest, while one of the host's own defects stands for any small group that was found with that atom less or more. Guests weren't tried inside the liner or cap. This sort missed its lab check, of activation energies along wires' interfaces. Differences between liners or caps were off by 0.39 eV, or 128% of their measured size. Real liners and caps are often amorphous, and ours are crystals."}, {"for": ["coincidence interface of C54 TiSi2(001) with two sheets of graphene"], "about": "r²SCAN+rVV10 forms and saddles in the DFT code, from a learned potential's search, with the other methods as single points on those structures, scaled to their own lattices. They're at 0 K, with one defect in a small periodic cell. Each migration barrier counts from the lowest state in its own cell, so an interface that binds the mover can have a higher one than the crystal and still carry more. A migration barrier leaves out the cost of forming the defect. Antisites weren't sought beside a guest, while one of the host's own defects stands for any small group that was found with that atom less or more. Guests weren't tried inside the liner or cap. This sort missed its lab check, of activation energies along wires' interfaces. Differences between liners or caps were off by 0.39 eV, or 128% of their measured size. Real liners and caps are often amorphous, and ours are crystals."}], "members": [{"member": "coherent interface of C54 TiSi2(001) with O-terminated α-quartz SiO2(0001)", "note": "For the Ti interstitial, at the interface: the host can rebuild around it into a structure that is 0.07 eV lower in r²SCAN, at the relaxations' settings. That was set aside, so its forms here are only metastable, and a route through rebuilt ones might have a lower top. For the Ti interstitial, at the interface: its route along [110] passes a form with an atom on another element's site, and such routes weren't sought systematically. For the Ti interstitial, at the interface: the final single point at its highest point along [110] is magnetic, which lowers it by 0.05 eV in r²SCAN, and it wasn't relaxed in that state. For the Ti interstitial, at the interface: its highest hop along [110] moves 4 atoms at once, by 8.2 Å in all, in a cell only 8.2 Å wide, so its barrier may depend on that width. For the Ti interstitial, in the perfect crystal: its route in any direction passes a form with an atom on another element's site, and such routes weren't sought systematically.", "r²SCAN": 0.38, "PBEsol": 0.55, "RPBE": 0.41}, {"member": "coincidence interface of C54 TiSi2(001) with N-terminated wurtzite AlN(000-1)", "note": "At the interface its lowest form is Ti on Si and what that has displaced, which in r²SCAN is 0.41 eV under the lowest listed one with no antisite. For the Ti interstitial, at the interface: its lowest form has an atom on another element's site, and might come apart. For the Ti interstitial, in the perfect crystal: its route in any direction passes a form with an atom on another element's site, and such routes weren't sought systematically. Unlike atoms of the wire have changed places beside the clean interface, so some may lie on the other element's sites. Sites here are named by their atoms in the clean cell. So a guest or vacancy in such an atom's place is really on the other sublattice, and its binding includes that antisite's removal, while the other element in its place restores the crystal's order.", "r²SCAN": 0.54, "PBEsol": 0.15, "RPBE": 0.44}, {"member": "coincidence interface of C54 TiSi2(001) with Ru(0001)", "note": "At the interface its lowest form is Ti on Si and what that has displaced, which in r²SCAN is 0.15 eV under the lowest listed one with no antisite. For the Ti interstitial, at the interface: the host can rebuild around it into a structure that is 0.59 eV lower in r²SCAN, at the relaxations' settings. That was set aside, so its forms here are only metastable, and a route through rebuilt ones might have a lower top. For the Ti interstitial, at the interface: its lowest form has an atom on another element's site, and might come apart. For the Ti interstitial, at the interface: its route along [110] passes a form with an atom on another element's site, and such routes weren't sought systematically. For the Ti interstitial, in the perfect crystal: its route in any direction passes a form with an atom on another element's site, and such routes weren't sought systematically.", "r²SCAN": 0.84, "PBEsol": 0.75, "RPBE": 0.81}, {"member": "coincidence interface of C54 TiSi2(001) with Si-terminated 3C-SiC(111)", "note": "For the Ti interstitial, in the perfect crystal: its route in any direction passes a form with an atom on another element's site, and such routes weren't sought systematically. This cell has three times the area of our usual one for this interface, in which a defect can join its own image, so other movers' values in that one aren't strictly comparable. The clean interface already has Ti on a site of the crystal's Si (0.8 Å from the plane) and Si on a site of the crystal's Ti (1.4 Å from the plane). Sites here are named by their atoms in the clean cell. So a guest or vacancy in such an atom's place is really on the other sublattice, and its binding includes that antisite's removal, while the other element in its place restores the crystal's order.", "r²SCAN": 1.36, "PBEsol": 1.39, "RPBE": 1.32}, {"member": "coincidence interface of C54 TiSi2(001) with Ta-terminated WC-type TaN(0001)", "note": "For the Ti interstitial, at the interface: its route along [110] passes a form with an atom on another element's site, and such routes weren't sought systematically. For the Ti interstitial, at the interface: in r²SCAN, the cell without the defect is magnetic, which may be an artefact. For the Ti interstitial, at the interface: its highest hop along [110] moves 10 atoms at once, by 12.8 Å in all, in a cell only 12.6 Å wide, so its barrier may depend on that width. For the Ti interstitial, in the perfect crystal: its route in any direction passes a form with an atom on another element's site, and such routes weren't sought systematically.", "r²SCAN": 1.2, "PBEsol": 0.93, "RPBE": 1.03}, {"member": "coincidence interface of C54 TiSi2(001) with bcc Ta(110)", "note": "For the Ti interstitial, in the perfect crystal: its route in any direction passes a form with an atom on another element's site, and such routes weren't sought systematically.", "r²SCAN": 1.61, "PBEsol": 1.27, "RPBE": 1.44}, {"member": "coincidence interface of C54 TiSi2(001) with hcp Co(0001)"}, {"member": "coincidence interface of C54 TiSi2(001) with two sheets of graphene", "note": "At the interface its lowest form is Si on Ti, Ti on Si and what that has displaced, which in r²SCAN+rVV10 is 0.00 eV under the lowest listed one with no antisite. For the Ti interstitial, at the interface: its lowest form has an atom on another element's site, and might come apart. For the Ti interstitial, at the interface: in RPBE+D4, the program warns that its dispersion energy at its highest point along the normal to [110] may not compare with other structures'. For the Ti interstitial, in the perfect crystal: its route in any direction passes a form with an atom on another element's site, and such routes weren't sought systematically. The clean interface already has Si on a site of the crystal's Ti (2.0 Å from the plane). Sites here are named by their atoms in the clean cell. So a guest or vacancy in such an atom's place is really on the other sublattice, and its binding includes that antisite's removal, while the other element in its place restores the crystal's order.", "r²SCAN+rVV10": 1.42, "rev-vdW-DF2": 1.35, "RPBE+D4": 1.41}]}, {"quantity": "activation energy of that mover's dilute flux in the easiest direction less the perfect crystal's, in eV (with the segregation energy counted)", "methods_and_checks": [{"for": ["coherent interface of C54 TiSi2(001) with O-terminated α-quartz SiO2(0001)", "coincidence interface of C54 TiSi2(001) with N-terminated wurtzite AlN(000-1)", "coincidence interface of C54 TiSi2(001) with Ru(0001)", "coincidence interface of C54 TiSi2(001) with Si-terminated 3C-SiC(111)", "coincidence interface of C54 TiSi2(001) with Ta-terminated WC-type TaN(0001)", "coincidence interface of C54 TiSi2(001) with bcc Ta(110)"], "about": "r²SCAN forms and saddles in the DFT code, from a learned potential's search, with the other methods as single points on those structures, scaled to their own lattices. They're at 0 K, with one defect in a small periodic cell. Each migration barrier counts from the lowest state in its own cell, so an interface that binds the mover can have a higher one than the crystal and still carry more. A migration barrier leaves out the cost of forming the defect. Antisites weren't sought beside a guest, while one of the host's own defects stands for any small group that was found with that atom less or more. Guests weren't tried inside the liner or cap. This sort missed its lab check, of activation energies along wires' interfaces. Differences between liners or caps were off by 0.39 eV, or 128% of their measured size. Real liners and caps are often amorphous, and ours are crystals. The perfect crystal's energy, from which a segregation energy counts, is corrected to a cell of 384 sites, by r²SCAN's change there, in every method. "}, {"for": ["coincidence interface of C54 TiSi2(001) with hcp Co(0001)"], "about": "Each migration barrier counts from the lowest state in its own cell, so an interface that binds the mover can have a higher one than the crystal and still carry more. A migration barrier leaves out the cost of forming the defect. Antisites weren't sought beside a guest, while one of the host's own defects stands for any small group that was found with that atom less or more. Guests weren't tried inside the liner or cap. This sort missed its lab check, of activation energies along wires' interfaces. Differences between liners or caps were off by 0.39 eV, or 128% of their measured size. Real liners and caps are often amorphous, and ours are crystals. The perfect crystal's energy, from which a segregation energy counts, is corrected to a cell of 384 sites, by r²SCAN's change there, in every method. "}, {"for": ["coincidence interface of C54 TiSi2(001) with two sheets of graphene"], "about": "r²SCAN+rVV10 forms and saddles in the DFT code, from a learned potential's search, with the other methods as single points on those structures, scaled to their own lattices. They're at 0 K, with one defect in a small periodic cell. Each migration barrier counts from the lowest state in its own cell, so an interface that binds the mover can have a higher one than the crystal and still carry more. A migration barrier leaves out the cost of forming the defect. Antisites weren't sought beside a guest, while one of the host's own defects stands for any small group that was found with that atom less or more. Guests weren't tried inside the liner or cap. This sort missed its lab check, of activation energies along wires' interfaces. Differences between liners or caps were off by 0.39 eV, or 128% of their measured size. Real liners and caps are often amorphous, and ours are crystals. The perfect crystal's energy, from which a segregation energy counts, is corrected to a cell of 384 sites, by r²SCAN's change there, in every method. "}], "members": [{"member": "coherent interface of C54 TiSi2(001) with O-terminated α-quartz SiO2(0001)", "note": "For the Ti interstitial, at the interface: the host can rebuild around it into a structure that is 0.07 eV lower in r²SCAN, at the relaxations' settings. That was set aside, so its forms here are only metastable, and a route through rebuilt ones might have a lower top. For the Ti interstitial, at the interface: its route along [110] passes a form with an atom on another element's site, and such routes weren't sought systematically. For the Ti interstitial, at the interface: the final single point at its highest point along [110] is magnetic, which lowers it by 0.05 eV in r²SCAN, and it wasn't relaxed in that state. For the Ti interstitial, at the interface: its highest hop along [110] moves 4 atoms at once, by 8.2 Å in all, in a cell only 8.2 Å wide, so its barrier may depend on that width. For the Ti interstitial, in the perfect crystal: its route in any direction passes a form with an atom on another element's site, and such routes weren't sought systematically.", "r²SCAN": -2.49, "PBEsol": -2.62, "RPBE": -2.16}, {"member": "coincidence interface of C54 TiSi2(001) with N-terminated wurtzite AlN(000-1)", "note": "At the interface its lowest form is Ti on Si and what that has displaced, which in r²SCAN is 0.41 eV under the lowest listed one with no antisite. For the Ti interstitial, at the interface: its lowest form has an atom on another element's site, and might come apart. For the Ti interstitial, in the perfect crystal: its route in any direction passes a form with an atom on another element's site, and such routes weren't sought systematically. Unlike atoms of the wire have changed places beside the clean interface, so some may lie on the other element's sites. Sites here are named by their atoms in the clean cell. So a guest or vacancy in such an atom's place is really on the other sublattice, and its binding includes that antisite's removal, while the other element in its place restores the crystal's order.", "r²SCAN": -2.62, "PBEsol": -2.92, "RPBE": -2.53}, {"member": "coincidence interface of C54 TiSi2(001) with Ru(0001)", "note": "At the interface its lowest form is Ti on Si and what that has displaced, which in r²SCAN is 0.15 eV under the lowest listed one with no antisite. For the Ti interstitial, at the interface: the host can rebuild around it into a structure that is 0.59 eV lower in r²SCAN, at the relaxations' settings. That was set aside, so its forms here are only metastable, and a route through rebuilt ones might have a lower top. For the Ti interstitial, at the interface: its lowest form has an atom on another element's site, and might come apart. For the Ti interstitial, at the interface: its route along [110] passes a form with an atom on another element's site, and such routes weren't sought systematically. For the Ti interstitial, in the perfect crystal: its route in any direction passes a form with an atom on another element's site, and such routes weren't sought systematically.", "r²SCAN": 0.46, "PBEsol": 0.47, "RPBE": 0.48}, {"member": "coincidence interface of C54 TiSi2(001) with Si-terminated 3C-SiC(111)", "note": "For the Ti interstitial, in the perfect crystal: its route in any direction passes a form with an atom on another element's site, and such routes weren't sought systematically. This cell has three times the area of our usual one for this interface, in which a defect can join its own image, so other movers' values in that one aren't strictly comparable. The clean interface already has Ti on a site of the crystal's Si (0.8 Å from the plane) and Si on a site of the crystal's Ti (1.4 Å from the plane). Sites here are named by their atoms in the clean cell. So a guest or vacancy in such an atom's place is really on the other sublattice, and its binding includes that antisite's removal, while the other element in its place restores the crystal's order.", "r²SCAN": -0.6, "PBEsol": -0.74, "RPBE": -0.64}, {"member": "coincidence interface of C54 TiSi2(001) with Ta-terminated WC-type TaN(0001)", "note": "For the Ti interstitial, at the interface: its route along [110] passes a form with an atom on another element's site, and such routes weren't sought systematically. For the Ti interstitial, at the interface: in r²SCAN, the cell without the defect is magnetic, which may be an artefact. For the Ti interstitial, at the interface: its highest hop along [110] moves 10 atoms at once, by 12.8 Å in all, in a cell only 12.6 Å wide, so its barrier may depend on that width. For the Ti interstitial, in the perfect crystal: its route in any direction passes a form with an atom on another element's site, and such routes weren't sought systematically.", "r²SCAN": -1.99, "PBEsol": -1.89, "RPBE": -1.92}, {"member": "coincidence interface of C54 TiSi2(001) with bcc Ta(110)", "note": "For the Ti interstitial, in the perfect crystal: its route in any direction passes a form with an atom on another element's site, and such routes weren't sought systematically.", "r²SCAN": -1.33, "PBEsol": -1.58, "RPBE": -1.38}, {"member": "coincidence interface of C54 TiSi2(001) with hcp Co(0001)"}, {"member": "coincidence interface of C54 TiSi2(001) with two sheets of graphene", "note": "At the interface its lowest form is Si on Ti, Ti on Si and what that has displaced, which in r²SCAN+rVV10 is 0.00 eV under the lowest listed one with no antisite. For the Ti interstitial, at the interface: its lowest form has an atom on another element's site, and might come apart. For the Ti interstitial, at the interface: in RPBE+D4, the program warns that its dispersion energy at its highest point along the normal to [110] may not compare with other structures'. For the Ti interstitial, in the perfect crystal: its route in any direction passes a form with an atom on another element's site, and such routes weren't sought systematically. The clean interface already has Si on a site of the crystal's Ti (2.0 Å from the plane). Sites here are named by their atoms in the clean cell. So a guest or vacancy in such an atom's place is really on the other sublattice, and its binding includes that antisite's removal, while the other element in its place restores the crystal's order.", "r²SCAN+rVV10": -2.0, "rev-vdW-DF2": -1.91, "RPBE+D4": -2.25}]}]}